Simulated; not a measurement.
{"formula": "Ba3MgRh2O9", "space_group": "P6_3/mmc", "property": "magnetic ground state among collinear orders", "method": {"name": "r²SCAN", "program": "dft", "known_error": "On oxides and halides that come out as metals without a U in our tests, it told rightly whether a magnet has a net moment or is an antiferromagnet in 25 of 44, and gave moments to 32 of 38 that have no magnetic order. Its competing phases and elements may have used one too. Put on one zero, their energies agreed within 0.13 meV per atom in nine of ten, but about one magnetic run in fifty ended in another state."}, "notes": ["The moments are spins alone, and a site's is that within a sphere whose radius is about 0.4 of its atom's shortest bond. That holds only a third to three quarters of a 4d or 5d ion's spin.", "A label such as O1 counts that element's sites, in the structure's order.", "Without a U, r²SCAN can turn an insulating oxide or halide with moments into a metal.", "r²SCAN can give a metal moments that are too large, or that the real one lacks, and can choose the wrong order."], "caution": "Some of these results are doubtful; see the notes after them.", "values": {"magnetic_order": "antiferromagnetic", "kind_of_order_is_decided_in_this_method": false, "net_moment_μB_per_formula_unit": 0.0, "site_moments_μB": {"Rh": [0.8, -0.8], "O1": [0.11, -0.11], "O2": [0.2, -0.2]}, "list_of_orders": [{"order": "parallel spins", "energy_meV_per_magnetic_atom": 0}, {"order": "the ground state's order (spins opposed in none of the Rh–Rh pairs at 2.70 Å and 1/3 at 5.51 Å)", "energy_meV_per_magnetic_atom": 0.5}, {"order": "spins opposed in none of the Rh–Rh pairs at 2.70 Å and 2/3 at 5.51 Å", "energy_meV_per_magnetic_atom": 2.6}, {"order": "spins opposed in none of the Rh–Rh pairs at 2.70 Å and all at 5.51 Å", "energy_meV_per_magnetic_atom": 23}, {"order": "spins opposed in all of the Rh–Rh pairs at 2.70 Å and none at 5.51 Å", "energy_meV_per_magnetic_atom": 32}]}, "structure": {"cell": {"a": 5.755, "c": 14.186}, "sites": [["Ba", "2b", 0, 0, 0.25], ["Ba", "4f", "1/3", "2/3", 0.0879], ["Mg", "2a", 0, 0, 0], ["Rh", "4f", "1/3", "2/3", 0.6545], ["O", "6h", 0.5171, 0.0342, 0.25], ["O", "12k", 0.1711, 0.3422, 0.5822]], "relaxed_in": "r²SCAN", "starting_structure": "a guess, made by putting other elements into another crystal's structure, and relaxing or resizing it with learned potentials"}, "ground_state": {"method": "r²SCAN", "program": "dft", "energy_above_hull_meV_per_atom": 0}, "notes_on_the_results": {"notes": ["By their coarse meshes of k-points, the list's energies can be several meV off.", "The magnetic order is undecided, since the lowest states are too close to rank with confidence. One of them has a net moment of 4.0 μB per formula unit, and the values are for another. Spins are parallel out to 2.71 Å, and opposed in 1/3 of the Rh–Rh pairs at 5.50 Å and in 2/3 at 5.76 Å. The spins form (100) layers 1.7 to 3.3 Å apart, two up and two down.", "This is the lowest state found from 16 collinear starts. The list's distances and energies, per Rh, are from rougher runs with fewer k-points, on the structure relaxed from parallel spins. With the two compared states relaxed and with the full k-points, this state lies 1.7 meV per Rh below parallel spins. The list leaves out further states, from +30 up.", "In its magnetic order, a distortion shifts atoms by up to 0.02 Å, which is averaged out in the structure that is given.", "The ground state leaves out spin–orbit coupling, which is strong on Rh, and can change or remove the moments, and with them the order and any gap."]}}